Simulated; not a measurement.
{"title": "Ordered monolayers of R–OH (R = octyl) on bare monoclinic HfO₂(001)", "method": "Plane-wave PAW DFT in VASP 6.6.1, at 0 K with no vibrations. rev-vdW-DF2 relaxed the structures, and r²SCAN+rVV10, optB88-vdW and BEEF-vdW are single points on those. The three vdW-DFs use VASP's recommended PAW datasets at 500 eV, and r²SCAN+rVV10 harder ones at 600 eV. The single points have real-space projectors, a dipole correction and on a metal a finer mesh of k-points than the relaxations. Smearing is Gaussian, of 0.15 eV on a metal and otherwise 0.03, and energies are extrapolated to none. At each density, rigid molecules with extended chains were packed from random starts, the learned potential PET-MAD-S with D3 relaxed and varied the best of those, and DFT relaxed the lowest few. The free molecule is the lowest of up to four conformers, with its chain extended. A second search on the potential began from the lowest arrangements of the heads and their protons that it had found with ethyl tails.", "known_errors": "This kind of calculation missed our marks against measured monolayers, each of which was compared at its measured density, or else at the one with the lowest energy per molecule. For 33 layers the change of work function was off by 0.5 to 0.6 eV (69 to 87%, by the functional), mostly too negative, which is about as poor as guessing one value. Only 8 of those were measured from a clean face, and there rev-vdW-DF2 was off by 0.4 eV (56%). The tilts of 22 were off by 23° (109%), mostly too large. The thicknesses of 13 were off by 18%, and the densities of 18 by 19%, both mostly too small. The energies are unchecked. A second, harder search of 55 random layers found a packing over 0.1 eV lower for 3 of them, by up to 0.3 eV (16%). It moved their changes of work function, which depend strongly on the packing, by about 0.14 eV (12%) on average, and by up to 1.6 eV. Finer k-points moved 16 layers' energies by at most 0.02 eV (0.3% on average). The layer is a perfect crystal with at most three molecules in its cell, on a flat face. So small a cell can space the heads unevenly, which overstates a layer's crowding. A real layer has disordered chains, domains and pinholes, and may rebuild the face, as thiolates do on Cu, Ag and Au by binding adatoms. The search started from the stated form of the head, with acidic protons free to move, so another form may be lower. No barrier to forming the layer, or to its falling apart, was calculated. The energies leave out the entropy that a gas loses on binding, and any solvent, so they don't by themselves say which density forms. ", "face": {"name": "bare monoclinic HfO₂(001)", "made": "The slab was cut from the bulk crystal, with 4 trilayers, of which the lowest is held. Its back is bare and relaxed. It keeps the lattice constants of r²SCAN+rVV10, and was relaxed again in each layer's own cell.", "reference": "In some cells the clean face takes another form, which in rev-vdW-DF2 lowers its energy by 0.26 eV per nm², and changes its work function by +0.32 eV. The energies and changes of work function all count from that form, whose gain per area and vacuum level are from runs in one such cell."}, "molecule": {"formula": "C₈H₁₈O", "smiles": "OCCCCCCCC", "R": "octyl"}, "equation": "R–OH → RO* + H*", "notation": "* marks what is on the face, and a negative energy is downhill from the clean face and the gas. The H* is on one of the face's anions. A tilt is from the face's normal, and the thickness runs from the clean face's highest atom to each molecule's highest, both other than H, and is averaged over the cell's molecules. The change of work function is that of the vacuum level over the face, against that under the slab. It leaves out band bending.", "layers": [{"molecules_per_nm²": 3.79, "area_per_molecule_Å²": 26.4, "molecules_in_the_cell": 1, "k_points": "3×3", "energy_of_the_equation_per_molecule_eV": {"rev-vdW-DF2": -2.62, "r²SCAN+rVV10": -2.86, "optB88-vdW": -2.96, "BEEF-vdW": -1.97}, "energy_per_area_in_rev-vdW-DF2_eV_per_nm²": -9.9, "change_of_work_function_eV": {"rev-vdW-DF2": -1.73, "r²SCAN+rVV10": -1.73, "optB88-vdW": -1.73, "BEEF-vdW": -1.68}, "tilt_of_each_tail_degrees": [49], "thickness_Å": 7.5, "gauche_bonds_within_the_cell's_tails": 0, "each_molecule's_bonds_to_the_face_Å": ["O–Hf 2.14, O–Hf 2.18"], "packings_relaxed_with_the_potential": 190, "DFT's_other_packings_above_it_eV_per_molecule": [0.07, 0.07]}, {"molecules_per_nm²": 2.53, "area_per_molecule_Å²": 39.6, "molecules_in_the_cell": 2, "k_points": "2×3", "energy_of_the_equation_per_molecule_eV": {"rev-vdW-DF2": -2.67, "r²SCAN+rVV10": -2.89, "optB88-vdW": -3.0, "BEEF-vdW": -2.12}, "energy_per_area_in_rev-vdW-DF2_eV_per_nm²": -6.7, "change_of_work_function_eV": {"rev-vdW-DF2": -1.35, "r²SCAN+rVV10": -1.36, "optB88-vdW": -1.36, "BEEF-vdW": -1.33}, "tilt_of_each_tail_degrees": [57, 70], "thickness_Å": 5.9, "gauche_bonds_within_the_cell's_tails": 1, "each_molecule's_bonds_to_the_face_Å": ["O–Hf 2.10, O–Hf 2.17", "O–Hf 2.15, O–Hf 2.16"], "packings_relaxed_with_the_potential": 386, "DFT's_other_packings_above_it_eV_per_molecule": [0.04, 0.11]}], "between_the_densities": {"molecules_per_nm²_with_the_lowest_energy_per_molecule": {"rev-vdW-DF2": 2.53, "r²SCAN+rVV10": 2.53, "optB88-vdW": 2.53, "BEEF-vdW": 2.53}, "one_density_is_within_0.05_eV_of_the_lowest_in_every_method": true, "energy_of_each_added_molecule_eV": {"from 2.53 to 3.79 per nm²": {"rev-vdW-DF2": -2.5, "r²SCAN+rVV10": -2.8, "optB88-vdW": -2.9, "BEEF-vdW": -1.7}}, "note": "An added molecule's energy is a small difference between two layers, which magnifies their errors several times."}, "structure_of_one_layer": {"molecules_per_nm²": 3.79, "cell_Å": [[5.089, 0.0, 0.0], [0.0, 5.184, 0.0], [0.0, 0.0, 42.0]], "atoms_Å": ["O 4.04 3.69 1.00 held", "O 1.29 1.03 1.26 held", "Hf 2.81 4.95 1.89 held", "Hf 0.11 2.40 2.10 held", "O 1.55 3.67 2.67 held", "O 3.63 1.30 3.00 held", "O 3.94 3.97 3.56", "O 0.86 1.61 4.02", "Hf 2.49 2.79 4.46", "Hf 4.75 0.21 4.83", "O 1.26 4.18 5.27", "O 3.17 1.27 5.74", "O 3.63 3.81 6.13", "O 0.41 0.93 6.74", "Hf 2.09 4.95 7.06", "Hf 4.35 2.41 7.51", "O 0.88 3.55 7.92", "O 2.77 1.31 8.38", "O 3.21 3.96 8.69", "O -0.04 1.76 9.51", "Hf 1.73 2.77 9.80", "Hf 3.81 0.20 10.03", "O 0.55 4.43 10.59", "O 2.37 1.22 10.93", "O 3.05 3.78 11.21", "C 3.53 3.32 12.48", "C 3.64 4.44 13.51", "C 2.30 4.98 14.00", "C 2.45 5.95 15.18", "C 1.12 6.56 15.64", "C 1.28 7.53 16.82", "C -0.04 8.10 17.32", "C 0.13 9.09 18.47", "H 2.85 2.53 12.85", "H 4.52 2.85 12.33", "H 4.26 5.26 13.11", "H 4.21 4.03 14.37", "H 1.65 4.13 14.30", "H 1.78 5.49 13.17", "H 2.92 5.42 16.03", "H 3.15 6.76 14.91", "H 0.65 7.09 14.79", "H 0.42 5.75 15.92", "H 1.79 7.01 17.65", "H 1.95 8.36 16.52", "H -0.56 8.60 16.48", "H -0.70 7.27 17.63", "H 0.60 8.60 19.34", "H 0.77 9.93 18.18", "H -0.84 9.50 18.80", "H 1.21 5.12 10.91"]}, "run_times": ["rev-vdW-DF2 relaxation of a molecule in VASP, with the learned potential PET-MAD-S choosing the steps, 2 runs (27 atoms): 233 to 370 s each on 32 vCPUs (AMD EPYC).", "single points of a molecule in VASP, in rev-vdW-DF2, optB88-vdW, BEEF-vdW (27 atoms): 374 s on 32 vCPUs (AMD EPYC).", "single points of a molecule in VASP, in r²SCAN+rVV10 (27 atoms): 314 s on 32 vCPUs (Intel Xeon).", "search over packings with the learned potential PET-MAD-S and D3, 6 runs (33 to 51 atoms): 139 to 368 s each on 16 vCPUs (AMD EPYC, Intel Xeon).", "rev-vdW-DF2 relaxation in VASP, with the learned potential PET-MAD-S choosing the steps, 8 runs (51 to 126 atoms): 189 to 1,294 s each on 32 vCPUs (AMD EPYC, Intel Xeon).", "rev-vdW-DF2 relaxation in VASP, with the learned potential PET-MAD-S choosing the steps, 2 runs (24 atoms): 194 to 406 s each on 16 vCPUs (AMD EPYC, Intel Xeon).", "single points in VASP, in rev-vdW-DF2, optB88-vdW, BEEF-vdW, 3 runs (51 to 126 atoms): 210 to 1,061 s each on 32 vCPUs (AMD EPYC).", "single points in VASP, in r²SCAN+rVV10, 4 runs (24 to 126 atoms): 206 to 2,509 s each on 32 vCPUs (AMD EPYC).", "single points in VASP, in rev-vdW-DF2, with spin, 2 runs (51 to 126 atoms): 202 to 1,415 s each on 32 vCPUs (AMD EPYC).", "single points in VASP, in rev-vdW-DF2, optB88-vdW, BEEF-vdW (24 atoms): 453 s on 16 vCPUs (AMD EPYC).", "search over packings with the learned potential PET-MAD-S and D3, 6 runs (90 to 126 atoms): 751 to 1,252 s each on 32 vCPUs (AMD EPYC, Intel Xeon)."]}